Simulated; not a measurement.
{"subject": "Segregation of H to the Σ5 (310)[001] symmetric tilt boundary of W (bcc)", "series": ["Guests at the Σ5 (310)[001] symmetric tilt boundary of W (bcc), in which the guest changes", "H at the grain boundaries of W (bcc), in which the boundary changes", "H at the Σ5 (310)[001] symmetric tilt boundary of bcc metals, in which the host changes"], "method": "Plane-wave PAW r²SCAN, at a cutoff of 510 eV, with no spin–orbit coupling, zero-point energy or entropy. The periodic cell has 130 sites and one guest for every 0.79 nm² of the boundary, 9.4 Å from its images. Its size is fixed, and its second boundary, whose atoms are held, is 13.3 Å away. The learned potential PET-MAD proposed forms at the boundary from 56 starts. r²SCAN relaxed 7 of those forms, mostly the likeliest to be lowest. The perfect crystal, in a cell of 128 sites, was searched likewise. The starts had the guest both on sites and in holes, and an atom that it replaces goes to the perfect crystal. A guest beside a vacancy wasn't tried, and a large one may lie lower there. Relaxations ran to 0.015 eV/Å, looser than the program's default, on 5 k-points with a Gaussian smearing of 0.25 eV. Each energy is a single point on 26 k-points, at a smearing of 0.15 eV, with a search for lower electronic states, extrapolated to no smearing. In those the program solves a few k-points and interpolates to the rest, which isn't its default, and the search's trials take a coarser mesh. The other cells' meshes are about as dense. The other methods are such single points on r²SCAN's lowest structures, scaled to their own volume of W: PBEsol (480 eV, lengths × 0.9952) and RPBE (480 eV, lengths × 1.0091). Neighbours are an element's atoms up to 1.25 times as far as its nearest. A segregation energy is a form's energy less that of the guest's lowest form in the perfect crystal, so a negative one means that the boundary binds it. Whether the guest would dissolve or precipitate isn't tested.", "known_errors": "In our tests on 14 cases in metals, twice the area moved the lowest segregation energy by 0.04 eV on average (6% of the mean size, and at most 0.20 eV), and the change in the work of separation by 0.05 eV on average (5% of the mean size, and at most 0.39 eV). Harder searches on other potentials found a form over 0.05 eV lower, in the bulk or at the boundary, in none of 40 random cases, and on the faces in 1 of 40.", "lab_check": "This sort missed its lab check, of segregation energies in metals. Differences between guests' enthalpies in one metal were off by 0.43 eV, or 139% of their measured size. The median of three of our higher-energy boundaries stood for a polycrystal. Ours is the lowest site's energy at 0 K, while a measurement is made hot, and averages over many sites.", "clean_boundary": {"method": "r²SCAN", "crystal": "bcc", "sigma": 5, "disorientation_deg": 36.87, "energy_J_m2": 2.387, "excess_volume_A": 0.31, "work_of_separation_J_m2": 5.77, "roomiest_hole_radius_A": 2.23, "roomiest_hole_radius_in_the_bulk_A": 1.77, "repeat_in_coincidence_cells": 1, "found_by": "A search of 2,115 trials on interatomic potentials, ranked by the learned PET-MAD, varied the grains' slide, the boundary's number of atoms and its repeat, at the crystal's composition. r²SCAN relaxed the lowest candidates, and this is the lowest of those that ended soundly, or the simplest that ties with it."}, "in_the_perfect_crystal": [{"form": "interstitial", "r²SCAN": {"nearest_site_of_the_clean_cell_A": 1.77, "guest_to_neighbours_A": {"W": [1.83, 1.83, 1.83, 1.83]}, "guest_Voronoi_volume_A3": 8.8, "largest_move_of_the_host_A": 0.06, "guest_Bader_charge_e": -0.59}}], "at_the_boundary": [{"form": "interstitial, 0.2 Å from the plane", "such_places_per_nm2": 6.3, "r²SCAN": {"nearest_site_of_the_clean_cell_A": 1.93, "guest_to_neighbours_A": {"W": [1.95, 1.97, 1.99, 2.41]}, "guest_Voronoi_volume_A3": 10.8, "largest_move_of_the_host_A": 0.04, "guest_Bader_charge_e": -0.46, "segregation_energy_eV": -1.03}}, {"form": "interstitial, 0.4 Å from the plane", "such_places_per_nm2": 12.6, "r²SCAN": {"nearest_site_of_the_clean_cell_A": 1.92, "guest_to_neighbours_A": {"W": [1.97, 1.97, 2.06, 2.18, 2.37]}, "guest_Voronoi_volume_A3": 10.7, "largest_move_of_the_host_A": 0.05, "guest_Bader_charge_e": -0.43, "segregation_energy_eV": -0.96}}, {"form": "interstitial, 0.3 Å from the plane", "such_places_per_nm2": 12.6, "r²SCAN": {"nearest_site_of_the_clean_cell_A": 1.78, "guest_to_neighbours_A": {"W": [1.87, 1.89, 1.92, 1.94]}, "guest_Voronoi_volume_A3": 10.5, "largest_move_of_the_host_A": 0.1, "guest_Bader_charge_e": -0.52, "segregation_energy_eV": -0.71}}, {"form": "interstitial, 1.2 Å from the plane", "such_places_per_nm2": 12.6, "r²SCAN": {"nearest_site_of_the_clean_cell_A": 1.7, "guest_to_neighbours_A": {"W": [1.84, 1.86, 1.89, 1.95]}, "guest_Voronoi_volume_A3": 10.7, "largest_move_of_the_host_A": 0.14, "guest_Bader_charge_e": -0.58, "segregation_energy_eV": -0.68}}, {"form": "interstitial, 0.8 Å from the plane", "such_places_per_nm2": 12.6, "r²SCAN": {"nearest_site_of_the_clean_cell_A": 1.74, "guest_to_neighbours_A": {"W": [1.86, 1.86, 1.87, 2.04]}, "guest_Voronoi_volume_A3": 10.3, "largest_move_of_the_host_A": 0.14, "guest_Bader_charge_e": -0.55, "segregation_energy_eV": -0.67}}, {"form": "interstitial, on the plane", "such_places_per_nm2": 6.3, "r²SCAN": {"nearest_site_of_the_clean_cell_A": 1.74, "guest_to_neighbours_A": {"W": [1.88, 1.88, 1.88, 1.88]}, "guest_Voronoi_volume_A3": 9.8, "largest_move_of_the_host_A": 0.15, "guest_Bader_charge_e": -0.58, "segregation_energy_eV": -0.57}}], "lowest_form": {"segregation_energy_eV": {"r²SCAN": -1.03, "PBEsol": -1.08, "RPBE": -1.0}, "agreement": "The methods agree on the sign. In r²SCAN, PBEsol and RPBE the boundary binds the guest. They span 0.08 eV, or 7% of the largest."}, "cohesion": {"method": "The cell is parted at the weakest cut that was found for the clean boundary (others may be as weak) by 13 Å of vacuum, with a dipole correction, and relaxed. The change in the work of separation is the guest's energy on the faces less that in its lowest form at the boundary (Rice and Wang's measure), so a positive one strengthens it and a negative one embrittles it. This is ideal brittle parting, with no plasticity, and it matters only as far as the guest gathers there. r²SCAN relaxed 4 of the potential's forms on the faces.", "lab_check": "This sort passed its lab check, of the sign of a guest's effect on cohesion in metals. Most of those measurements are loose, and the size of the change is unchecked.", "with_the_guest_in_its_lowest_form_on_or_just_under_either_face": {"form": "added, 1.2 Å beyond the outermost plane of a face", "r²SCAN": {"guest_to_neighbours_A": {"W": [1.92, 1.92]}, "largest_move_of_the_host_A": 0.11, "guest_Bader_charge_e": -0.51, "change_in_work_function_eV": 0.08, "segregation_energy_eV": -1.73}, "change_in_work_of_separation_eV_per_guest": {"r²SCAN": -0.7, "PBEsol": -0.56, "RPBE": -0.69}, "at_this_coverage": {"r²SCAN": {"J_m2": -0.14, "percent_of_the_clean_work": -2.4}}, "agreement": "The methods agree on the sign. In r²SCAN, PBEsol and RPBE it lowers the work of separation of the boundary. They span 0.14 eV, or 20% of the largest."}, "with_the_guest_left_where_that_cut_finds_it": "the same form"}, "structure": {"about": "The lowest form at the boundary, relaxed in r²SCAN, in Å, from the guest outwards. The boundary is normal to z.", "cell": [[7.922, 5.011, 0.0], [-7.922, 5.011, 0.0], [0.0, 0.0, 26.677]], "atoms": "H 0.00 0.00 0.00; W -1.59 -1.11 0.22; W 1.61 -1.10 0.22; W 0.30 -0.15 -1.96; W -0.27 -0.14 2.39; W -1.22 1.87 -1.03; W 1.26 1.87 1.47; W 1.96 1.86 -1.01; W -1.92 1.86 1.45; W 0.38 -3.16 -1.02; W -2.87 -0.15 -1.94; W -0.34 -3.15 1.45; W 2.90 -0.15 2.37; W -1.27 -2.14 -2.95; W 0.01 3.89 0.22; W 3.47 -0.15 -1.93; W 1.90 -2.14 -2.95; W 0.31 2.88 -2.95; W -3.44 -0.14 2.37; W 1.31 -2.13 3.38; W -1.27 0.86 -3.97; W -2.80 -3.16 -1.02; W -1.87 -2.13 3.39; W -0.28 2.88 3.39; W 1.90 0.86 -3.96; W 2.84 -3.16 1.46; W 1.30 0.86 4.40; W -1.87 0.86 4.40; W -4.38 1.86 -1.02; W -4.73 -1.11 0.22; W 4.76 -1.11 0.22; W 4.41 1.86 1.45; W -2.86 2.88 -2.95; W 0.31 -1.14 -4.95; W 2.89 2.88 3.39; W -0.28 -1.14 5.39; W -4.44 -2.14 -2.95; W 0.32 -4.16 -3.96; W -2.86 -1.14 -4.95; W 4.48 -2.13 3.38; W -4.44 0.85 -3.96; W -0.28 -4.15 4.40; W 3.48 -1.14 -4.95; W 2.89 -1.14 5.39; W 0.32 1.87 -5.95; W 4.47 0.86 4.40; W -6.03 -0.15 -1.93; W -1.27 3.87 -4.95; W 5.07 0.85 -3.96; W -3.45 -1.14 5.39; W 6.06 -0.14 2.36; W -0.28 1.87 6.38; W -5.04 0.86 4.40; W 1.30 3.87 5.39; W -1.27 -3.14 -5.95; W -2.85 1.87 -5.95; W 6.64 -0.15 -1.93; W 1.90 -3.14 -5.95; W -6.61 -0.14 2.37; W -1.27 -0.14 -6.96; W 3.49 1.87 -5.95; W 1.90 -0.14 -6.96; W 1.30 -3.14 6.38; W 2.89 1.87 6.38; W -1.87 -3.14 6.38; W -3.45 1.87 6.38; W 1.30 -0.14 7.40; W -1.87 -0.13 7.40; W -6.03 -1.14 -4.95; W 6.06 -1.14 5.39; W 0.32 -2.14 -7.96; W -4.44 -0.14 -6.96; W -1.27 2.87 -7.96; W 5.07 -0.14 -6.96; W 4.47 -0.14 7.40; W -0.29 -2.14 8.39; W 1.90 2.87 -7.96; W -2.85 -2.14 -7.96; W 3.48 -2.14 -7.96; W -5.04 -0.14 7.40; W 1.30 2.87 8.39; W 0.32 0.87 -8.95; W -1.87 2.87 8.39; W 2.88 -2.14 8.39; W -3.45 -2.14 8.39; W -0.29 0.88 9.38; W -2.85 0.87 -8.95; W 3.49 0.87 -8.95; W 2.88 0.87 9.38; W -1.26 -4.14 -8.95; W -3.46 0.88 9.38; W -1.26 -1.15 -9.96; W 1.91 -1.15 -9.96; W -7.60 -0.14 -6.96; W 1.30 -4.14 9.38; W 1.30 -1.15 10.39; W -1.87 -1.15 10.39; W 7.64 -0.13 7.40; W 0.32 3.86 -9.96; W -6.02 0.87 -8.95; W -4.43 -1.15 -9.96; W -0.29 3.87 10.39; W 6.05 0.88 9.38; W -1.27 1.88 -10.97; W 5.07 -1.15 -9.96; W 1.90 1.88 -10.97; W 4.47 -1.15 10.39; W 0.31 -3.13 -10.97; W -5.04 -1.15 10.39; W 1.30 1.88 11.41; W -1.87 1.88 11.41; W -2.85 -3.13 -10.97; W -0.28 -3.13 11.41; W 0.39 -0.13 -11.89; W -4.44 1.88 -10.97; W 2.89 -3.13 11.41; W -2.78 -0.13 -11.89; W -0.35 -0.13 12.33; W 4.47 1.88 11.41; W 3.56 -0.13 -11.89; W 2.81 -0.13 12.33; W -3.52 -0.13 12.33; W -5.95 -0.13 -11.89; W -1.57 -2.17 -13.12; W 1.60 -2.17 -13.12; W 0.02 2.84 -13.12; W 6.73 -0.13 -11.89; W 5.98 -0.13 12.33; W -3.15 2.84 -13.12; W 3.19 2.84 -13.12; W -6.69 -0.13 12.33"}, "run_times": ["relaxations with the learned potential PET-MAD, which propose the guest's sites, 4 runs (128 to 130 atoms): 104 to 170 s each on 16 vCPUs (AMD EPYC).", "r²SCAN relaxation, 12 runs (128 to 131 atoms): 126 to 1,525 s each on 8 vCPUs (AMD EPYC, Intel Xeon).", "r²SCAN single point, with a search for lower electronic states, in the DFT code, 9 runs (128 to 131 atoms): 486 to 1,544 s each on 16 vCPUs (AMD EPYC, AMD EPYC 9755, Intel Xeon).", "PBEsol stresses of the perfect crystal, for its lattice, in the DFT code (1 atoms): 4 s on 16 vCPUs (AMD EPYC).", "PBEsol single point, with a search for lower electronic states, in the DFT code, 5 runs (129 to 131 atoms): 15 to 38 s each on one H100.", "PBEsol single point, with a search for lower electronic states, in the DFT code (128 atoms): 142 s on 16 vCPUs (Intel Xeon).", "RPBE stresses of the perfect crystal, for its lattice, in the DFT code (1 atoms): 5 s on 16 vCPUs (AMD EPYC).", "RPBE single point, with a search for lower electronic states, in the DFT code, 6 runs (128 to 131 atoms): 15 to 49 s each on one H100.", "r²SCAN relaxation, 7 runs (129 to 131 atoms): 17 to 30 s each on one H100.", "r²SCAN single point, with a search for lower electronic states, in the DFT code, 3 runs (130 to 131 atoms): 73 to 82 s each on one H100."]}